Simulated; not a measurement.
{"formula": "Fr4CmO4", "space_group": "C2/m", "property": "altermagnetism and spin splitting", "method": {"name": "r²SCAN+rVV10", "program": "dft", "known_error": "Its classing of a given order agreed with a second analysis for all 137 antiferromagnets in our tests, so it is as sure as the calculated order and structure."}, "notes": ["The values leave out spin–orbit coupling.", "The remaining notes are on the crystal's structure and ground state.", "Nearly all the compounds of Cm and Fr from which the hull is built are copies of like elements' compounds, so a missing competing phase is likelier than usual.", "r²SCAN+rVV10 can choose the wrong magnetic order, or give one to a crystal that really has none."], "caution": "The crystal's structure or ground state is in some doubt; see the notes after the results.", "values": {"is_altermagnet": false, "largest_spin_moment_within_a_sphere_μB": 5.55}, "structure": {"cell": {"a": 14.033, "b": 3.825, "c": 10.273, "beta": 122.53}, "sites": [["Fr", "4i", 0.2069, 0, 0.8081], ["Fr", "4i", 0.4065, 0, 0.6194], ["Cm", "2a", 0, 0, 0], ["O", "4i", 0.1434, 0, 0.2249], ["O", "4i", 0.4273, 0, 0.0682]], "relaxed_in": "r²SCAN+rVV10", "starting_structure": "a guess, made by putting other elements into another crystal's structure, with its cell estimated from like compounds, by learned potentials and a fit to DFT's volumes"}, "ground_state": {"method": "r²SCAN+rVV10", "program": "dft", "energy_above_hull_meV_per_atom": 0, "magnetic_order": "antiferromagnetic"}, "notes_on_the_results": {"notes": ["In the calculated order, spins are opposed in all of the Cm–Cm pairs at 3.82 Å. The real crystal's pattern can be another.", "It isn't an altermagnet, since a translation takes one spin's atoms to the other's, which makes the two spins' bands the same at every k-point. None of the orders that were searched is one.", "The remaining notes are on the crystal's structure and ground state.", "At its size, the gap in r²SCAN+rVV10 is typically 20 to 40% too narrow, by our tests, and can be under half the real one."]}}